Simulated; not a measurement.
{"property": "segregation of a dopant, solute or vacancy to a planar fault", "host": "GaSb", "host_structure": "zinc-blende", "fault": "intrinsic stacking fault on (1 1 1)", "guest": "Cd on a site of Ga, at a charge of −1", "series": ["Guests on sites of Ga at the intrinsic stacking fault on (1 1 1) in zinc-blende GaSb"], "definition": "A segregation energy is that of the cell with the guest at a site, less that with it at the reference, 13.7 Å from the fault's middle. A negative one means that the fault binds the guest. The cell has a uniform background of opposite charge, and no free carriers. The record is for this charge alone, which needn't be the stable one. The fault is polar: in r²SCAN an electron's potential energy steps by −0.018 eV across it, as the height rises towards the cation face. So a negative guest lies 0.018 eV higher anywhere below the fault, until free carriers screen the step. Its energies are shifted to count from the crystal on the other side, with the repeated cell's own field taken out. Every method takes r²SCAN's step, so they agree more than they otherwise would.", "method": "r²SCAN, with plane waves and PAW, in a fixed periodic cell of 192 sites, in which the faults lie 28 Å apart and the guest 15.0 Å from its images. The learned potential PET-MAD, which knows no charge, relaxed 20 starts, with the guest or its neighbours pushed off each site. r²SCAN relaxed every atom, from each ideal site, shaken and without symmetry. The plane waves faded out smoothly about a cutoff of 390 eV, with Gaussian smearing of 0.01 eV, and energies are taken to zero width. The k-mesh was 2×2×1, shifted off Γ. The DFT code's search for lower electronic states ran on each final structure, and included magnetic ones. HSE06 and PBEsol repeated the main sites as single points on r²SCAN's structures, at 300 and 300 eV. The structures were scaled by 0.997 for PBEsol, which brings the pure host to that functional's own volume. There is no spin–orbit coupling, and no vibration or temperature. Neighbours are listed out to 3.24 Å, or to 1.22 times the nearest one's distance if that is more.", "known_errors": "No segregation energy has been checked against a measurement. Wider or longer cells moved ten guests' energies by 0.003 eV (3%) on average, and at most by 0.019. A search with about three times the starts, and harder shakes, changed one of 32 cases drawn at random by over 0.01 eV: an interstitial H, by 0.08. None of those guests had a lone pair.", "segregation_energy_on_the_site_nearest_the_fault's_middle_eV": {"r2SCAN": -0.012, "HSE06": -0.012, "PBEsol": -0.003}, "agreement": "A method is within 0.01 of zero, so the sign is unsure. They span 0.009, or 100% of their mean size.", "sites": [{"height_ang": 0.45, "segregation_energy_eV": {"r2SCAN": -0.012, "HSE06": -0.012, "PBEsol": -0.003}, "r2SCAN": {"without_the_guest": {"stacking": "hexagonal", "neighbours_ang": "3 Sb at 2.658, 1 Sb at 2.669", "bader_charge_e": 0.38}, "neighbours_ang": "4 Sb at 2.761", "move_off_the_site_ang": 0.01, "bader_charge_e": 0.3, "gap_on_a_mesh_that_misses_the_band_edges_eV": 0.95}}, {"height_ang": -3.12, "segregation_energy_eV": {"r2SCAN": 0.001, "HSE06": 0.0, "PBEsol": 0.007}, "r2SCAN": {"without_the_guest": {"stacking": "hexagonal", "neighbours_ang": "3 Sb at 2.656, 1 Sb at 2.670", "bader_charge_e": 0.38}, "neighbours_ang": "3 Sb at 2.753, 1 Sb at 2.763", "move_off_the_site_ang": 0.0, "bader_charge_e": 0.3, "gap_on_a_mesh_that_misses_the_band_edges_eV": 0.97}}, {"height_ang": 4.0, "segregation_energy_eV": {"r2SCAN": 0.002}, "r2SCAN": {"without_the_guest": {"stacking": "cubic", "neighbours_ang": "4 Sb at 2.656", "bader_charge_e": 0.38}, "neighbours_ang": "4 Sb at 2.755", "move_off_the_site_ang": 0.0, "bader_charge_e": 0.3, "gap_on_a_mesh_that_misses_the_band_edges_eV": 0.97}}, {"height_ang": 11.08, "segregation_energy_eV": {"r2SCAN": 0.0}, "r2SCAN": {"without_the_guest": {"stacking": "cubic", "neighbours_ang": "4 Sb at 2.655", "bader_charge_e": 0.38}, "neighbours_ang": "4 Sb at 2.751", "move_off_the_site_ang": 0.0, "bader_charge_e": 0.29, "gap_on_a_mesh_that_misses_the_band_edges_eV": 1.03}}, {"height_ang": -13.74, "role": "the reference", "stands_at_eV": 0.018, "r2SCAN": {"without_the_guest": {"stacking": "cubic", "neighbours_ang": "4 Sb at 2.655", "bader_charge_e": 0.38}, "neighbours_ang": "4 Sb at 2.751", "move_off_the_site_ang": 0.0, "bader_charge_e": 0.29, "gap_on_a_mesh_that_misses_the_band_edges_eV": 1.04}}], "clean_fault_r2SCAN": {"energy_mJ_per_m2": 48.8, "expansion_along_the_normal_ang": 0.031, "volume_for_each_site_ang3": 28.86}, "perfect_crystal_r2SCAN": {"space_group": "F-43m (216)", "unstrained_cell_to_which_the_indices_refer": {"a_ang": 6.132, "b_ang": 6.132, "c_ang": 6.132, "alpha": 90.0, "beta": 90.0, "gamma": 90.0}, "bulk_modulus_at_fixed_shape_and_sites_GPa": 54, "unstrained_gap_eV": 0.42}, "structures_r2SCAN": {"about": "The atoms are those nearest the guest, in Å from it, with z along the fault's normal.", "cell_ang": [[13.009, -7.511, 0.0], [0.0, 15.021, 0.0], [0.0, 0.0, 28.356]], "at_a_height_of_0.45_ang": ["Cd 0.000 0.000 0.000", "Sb -2.248 -1.298 -0.937", "Sb 0.000 2.596 -0.938", "Sb 2.248 -1.298 -0.938", "Sb 0.001 0.001 2.763", "Ga 4.358 -0.033 -0.033", "Ga 2.151 3.791 -0.033", "Ga 2.205 -3.760 -0.033", "Ga -2.153 3.790 -0.033", "Ga -2.209 -3.759 -0.034", "Ga -4.360 -0.033 -0.034", "Ga -2.159 -1.246 3.580", "Ga 2.162 -1.246 3.581", "Ga 0.001 2.495 3.581", "Ga -2.196 -1.268 -3.574", "Ga 0.000 2.536 -3.574", "Ga 2.196 -1.267 -3.574", "Sb -0.001 0.000 -4.422"], "at_the_reference": ["Cd 0.000 0.000 0.000", "Sb 2.245 1.296 -0.918", "Sb 0.000 -2.592 -0.918", "Sb -2.245 1.296 -0.918", "Sb 0.000 0.000 2.753", "Ga -2.159 -1.247 3.570", "Ga 0.001 2.494 3.570", "Ga 2.160 -1.247 3.571", "Ga -2.154 -3.787 -0.022", "Ga 2.155 -3.787 -0.022", "Ga -4.357 0.028 -0.022", "Ga -2.202 3.759 -0.022", "Ga 2.203 3.760 -0.022", "Ga 4.358 0.028 -0.022", "Ga 2.203 1.271 -3.541", "Ga 0.001 -2.543 -3.541", "Ga -2.201 1.272 -3.541"]}, "run_times": ["r²SCAN relaxation of the perfect crystal, in the DFT code (2 atoms): 9 s on 8 vCPUs (AMD EPYC).", "r²SCAN relaxation of a fault, with single points of it and of the perfect crystal, in the DFT code, 2 runs (16 to 28 atoms): 70 to 165 s each on 16 vCPUs (AMD EPYC).", "a search of a guest's sites and forms on the learned potential PET-MAD (192 atoms): 94 s on 16 vCPUs (AMD EPYC).", "r²SCAN runs of the wide cell without a guest, in the DFT code, 2 runs (192 atoms): 110 to 234 s each on 16 vCPUs (AMD EPYC, Intel Xeon).", "r²SCAN relaxation and single point of a guest at one site, in the DFT code, 5 runs (192 atoms): 555 to 1,324 s each on 16 vCPUs (AMD EPYC, Intel Xeon).", "HSE06 single points on r²SCAN's structures, in the DFT code (192 atoms): 76 s on one H100.", "PBEsol search for the perfect crystal's volume, in the DFT code (2 atoms): 5 s on 8 vCPUs (AMD EPYC).", "PBEsol single points on r²SCAN's structures, in the DFT code, 3 runs (192 atoms): 499 to 787 s each on 16 vCPUs (Intel Xeon 6975P-C, Intel Xeon Platinum 8488C)."]}